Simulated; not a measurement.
{"series": "Adsorption of SiH2I2 on H-ended (100) faces", "what_changes": "the semiconductor", "about": "These values are gathered from the members' own records, and the series may have further members that aren't given here. A pair of members is compared in the methods that have both. The methods disagree on it if two put it in opposite orders, each by more than any stated margin, and it's otherwise too close to tell if one is within that margin. Signs are counted likewise. A percentage is null where the mean size is within the margin. Agreement between methods doesn't show that they're right.", "quantities": [{"quantity": "adsorption energy, in eV", "methods_and_checks": ["Plane-wave PAW DFT, with one adsorbate in a periodic slab's cell. A learned potential proposed the poses, r²SCAN+rVV10 relaxed the best, and the other functionals took its lowest structure, which they relaxed again on metals and left as it was elsewhere, so another form may be lower in them. Each value is for the lowest structure found in which the adsorbate stays whole, counted from the clean slab and the free adsorbate, and is negative for binding. A member that reacted in every start, or in effect in its lowest structure, is missing. Reactions weren't searched for and no barrier was calculated, so a member with no remark on a lower product may be only metastable too. Members can also differ in their cell, as each one's coverage shows, and unlike surfaces in their slab's thickness and in how fully they're ended."], "members": [{"member": "Si(100)-(2×1), with one H on each dimer atom", "note": "0.8 per nm²; no bond to the surface; its class is unchecked against measurements", "r²SCAN+rVV10": -0.37, "rev-vdW-DF2": -0.38, "RPBE-D3": -0.38, "HSE06-D3": -0.62, "ωB97M-V": -0.5}, {"member": "Si₀.₅Ge₀.₅(100)-(2×1), with one H on each dimer atom", "note": "0.8 per nm²; no bond to the surface; its class is unchecked against measurements", "r²SCAN+rVV10": -0.4, "rev-vdW-DF2": -0.38, "RPBE-D3": -0.4, "HSE06-D3": -0.66, "ωB97M-V": -0.53}, {"member": "Ge(100)-(2×1), with one H on each dimer atom", "note": "0.8 per nm²; no bond to the surface; its class is unchecked against measurements", "r²SCAN+rVV10": -0.41, "rev-vdW-DF2": -0.37, "RPBE-D3": -0.44, "HSE06-D3": -0.69, "ωB97M-V": -0.55}], "agreement": {"margin": 0.05, "all methods": {"on_each_member's_sign": {"agree": 3, "disagree": 0}, "on_each_pair's_order": {"agree": 0, "disagree": 0, "too_close_to_tell": 3}}, "rev-vdW-DF2 against r²SCAN+rVV10": {"on_each_member's_sign": {"agree": 3, "disagree": 0}, "on_each_pair's_order": {"agree": 0, "disagree": 0, "too_close_to_tell": 3}, "mean_difference": 0.0167, "mean_absolute_difference_as_percent_of_the_mean_size": 5.9, "mean_absolute_difference_in_changes_between_members_as_percent_of_their_mean_size": null}, "RPBE-D3 against r²SCAN+rVV10": {"on_each_member's_sign": {"agree": 3, "disagree": 0}, "on_each_pair's_order": {"agree": 0, "disagree": 0, "too_close_to_tell": 3}, "mean_difference": -0.0133, "mean_absolute_difference_as_percent_of_the_mean_size": 3.4, "mean_absolute_difference_in_changes_between_members_as_percent_of_their_mean_size": null}, "HSE06-D3 against r²SCAN+rVV10": {"on_each_member's_sign": {"agree": 3, "disagree": 0}, "on_each_pair's_order": {"agree": 0, "disagree": 0, "too_close_to_tell": 3}, "mean_difference": -0.263, "mean_absolute_difference_as_percent_of_the_mean_size": 66.9, "mean_absolute_difference_in_changes_between_members_as_percent_of_their_mean_size": null}, "ωB97M-V against r²SCAN+rVV10": {"on_each_member's_sign": {"agree": 3, "disagree": 0}, "on_each_pair's_order": {"agree": 0, "disagree": 0, "too_close_to_tell": 3}, "mean_difference": -0.133, "mean_absolute_difference_as_percent_of_the_mean_size": 33.9, "mean_absolute_difference_in_changes_between_members_as_percent_of_their_mean_size": null}}}]}